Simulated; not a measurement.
{"formula": "Gd3Mg3PtGe2", "space_group": "P-62m", "property": "Bader charges", "method": {"name": "r²SCAN, with Bader's analysis of the density", "program": "our DFT code", "known_error": "In our tests on over 100 crystals, our DFT code's and VASP's mean charges of an element differed by 0.01 e in the median, and by about 0.3 e at most, in perchlorates, where our DFT code's match a calculation with all the electrons."}, "notes": ["A Bader charge is not an oxidation state: in a salt it's usually smaller, and in an alloy it also counts how the atoms share the space.", "Our own script averages the atoms' charges, and gives any maximum of the density on a bond between two like atoms of a non-metal or metalloid to those atoms.", "Electrons between the atoms, as in an electride, count as an atom's unless the density has a maximum there.", "The values leave out spin–orbit coupling.", "The remaining notes are on the crystal's structure and ground state.", "r²SCAN can choose the wrong magnetic order in a metal."], "caution": "The crystal's structure or ground state is in some doubt; see the notes after the results.", "values": {"mean_charges_e": {"Gd": 1.43, "Mg": 1.46, "Pt": -3.82, "Ge": -2.42}, "mean_basin_volumes_Å3": {"Gd": 19.7, "Mg": 7.1, "Pt": 46.1, "Ge": 36.0}}, "structure": {"cell": {"a": 7.301, "c": 4.299}, "sites": [["Gd", "3f", 0.4127, 0, 0], ["Mg", "3g", 0.7615, 0, 0.5], ["Pt", "1a", 0, 0, 0], ["Ge", "2d", "1/3", "2/3", 0.5]], "relaxed_in": "r²SCAN", "starting_structure": "a guess, made by putting other elements into another crystal's structure, and relaxing or resizing it with learned potentials"}, "ground_state": {"method": "r²SCAN", "program": "our DFT code", "energy_above_hull_meV_per_atom": 0, "magnetic_order": "antiferromagnetic"}, "notes_on_the_results": {"notes": ["The remaining notes are on the crystal's structure and ground state.", "In its magnetic order, a distortion shifts atoms by up to 0.01 Å, which is averaged out in the structure that is given."]}, "run_times": {"this_property": ["Our DFT code, r²SCAN single point with Bader charges (18 atoms, 288 k-points, spin-polarised): 3.6 min on 16 vCPUs (Intel Xeon)."]}}